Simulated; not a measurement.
{"material": "P4₂/m PdS(110) on P2₁3 RuSi(110)", "family": "junctions of semiconductors and insulators", "design": {"substrate": "RuSi", "film": "PdS", "fit": 1}, "method": "One abrupt interface between two stoichiometric slabs in vacuum, at 0 K, with the film strained to the substrate. Indices are on the axes of each space group's standard setting. Each crystal was relaxed beforehand in r²SCAN+rVV10 in VASP. The learned potential PET-MAD ranked its faces and endings, and with D3 chose the arrangement, and but for magnetic metals and some other magnets set the film's thinning and inner displacements and each slab's far face, which DFT holds as they are. r²SCAN+rVV10 in our DFT code (PAW, 480 eV, dipole correction) relaxed up to 6 Å on each side of the interface, and the same atoms of each slab alone, for up to three pairs of endings. The values are those of the pair with the highest work of separation less the cost of its two cuts, which is the potential's less what the bare slabs gain in DFT. Band edges are those of the unstrained bulk crystals in HSE06, plus any spin–orbit shift from r²SCAN in VASP, lined up by the atoms' potentials in each slab's middle, and followed to the interface along any field there.", "check_against_measurements": {"summary": "The valence offsets were compared with published measurements on 103 pairs, whatever face was measured, and the conduction offsets on 40, many of them derived from measured gaps. They were 0.91 and 0.93 eV off (root mean square). Half of the valence offsets were within 0.38 eV, but 19 missed by over 1 eV, and the worst by 3.9 eV. Sorted afterwards, those with a face that is said to be made neutral by a partly filled plane, or with a warning of a field, did no better than predicting no change, and those with a gap of over 6 eV were about 1.2 eV off. The work and the dipole are unchecked. About a fifth of the library was added after this comparison: most of its magnets, ordered alloys and semimetals, every crystal of over 24 atoms, and those with Pr, Nd or a noble gas.", "properties": {"valence offset": {"bar": "missed, with a mean error in a change of 0.92 eV, against a bar of 0.35 and 1.76 for predicting no change", "least_change_taken_as_resolved": "0.95 eV"}, "conduction offset": {"bar": "missed, with a mean error in a change of 0.70 eV, against a bar of 0.35 and 1.42 for predicting no change", "least_change_taken_as_resolved": "0.95 eV"}}}, "warnings": ["Nothing tests how far the two crystals would react in time, or whether this interface could be grown. Other faces, endings or oxygen contents can give very different values."], "caution": "Some of these results are doubtful; see the notes after them.", "substrate": {"formula": "RuSi", "space_group": "P2_13", "lattice_lengths_A": [4.701, 4.701, 4.701], "face": "(110)", "cells_in_the_ending": 1, "outer_planes_before_relaxing": "Si, RuSi at 0.6 Å, Ru₂ at 1.4 Å, RuSi at 2.2 Å", "on_the_relaxed_bare_face": "each element's outermost atom lies at a depth of 0.0 Å for Si and 0.5 Å for Ru", "hse06_gap_eV": 0.7, "r2scan_rvv10_gap_without_spin_orbit_coupling_eV": 0.3, "spin_orbit_coupling_included": true, "bare_ionisation_energy_eV": 5.52, "bare_electron_affinity_eV": 4.82}, "film": {"formula": "PdS", "space_group": "P4_2/m", "lattice_lengths_A": [6.448, 6.448, 6.615], "face": "(110)", "cells_in_the_ending": 1, "outer_planes_before_relaxing": "PdS₂, Pd₂ at 1.2 Å, S₂ at 1.8 Å, Pd₂ at 2.3 Å (the cut goes through a plane of Pd₂S₄, and leaves it partly filled, with PdS₂)", "on_the_relaxed_bare_face": "each element's outermost atom lies at a depth of 0.0 Å for S and 0.4 Å for Pd", "note": "The lattice lengths are the unstrained crystal's, and the bare levels the strained film's.", "hse06_gap_eV": 0.88, "r2scan_rvv10_gap_without_spin_orbit_coupling_eV": 0.17, "spin_orbit_coupling_included": true, "bare_ionisation_energy_eV": 6.75, "bare_electron_affinity_eV": 5.87}, "fit": "1 cell of PdS(110) on 2 of RuSi(110), with [001] along [1-10], in 62.5 Å² and 192 atoms; the film is strained by +3.1% and +0.5% in the plane and −1.8% along its normal", "values": {"valence_offset_eV": -0.71, "conduction_offset_eV": -0.53, "work_of_separation_J_per_m2": 2.12, "shortest_distance_across_A": 2.19, "interface_dipole_eV": 0.52, "alignment": "staggered (type II), with the lower conduction edge in PdS and the higher valence edge in RuSi"}, "standard_errors": {"valence_offset_eV": 0.2, "conduction_offset_eV": 0.2, "interface_dipole_eV": 0.2}, "definitions": {"valence_offset_eV": "The film's valence edge less the substrate's.", "conduction_offset_eV": "The film's conduction edge less the substrate's.", "work_of_separation_J_per_m2": "The energy to part the interface into two relaxed slabs, with the film still strained.", "shortest_distance_across_A": "The shortest distance between an atom of the substrate and one of the film.", "interface_dipole_eV": "How far joining raises the film's levels against the substrate's, from where a common vacuum level puts them.", "standard_errors": "Rough allowances for tied endings, a field in a slab, charge in r²SCAN's bands or a semimetal's gap on the k-mesh. They aren't statistical, and leave out the method's own error."}, "search": ["the learned potential PET-MAD, with D3's dispersion, relaxed 32 placings, and has a work of separation of 2.26 J/m² for this one", "RuSi ends, before relaxing and in one cell of its face, in Si, RuSi at 0.6 Å, Ru₂ at 1.4 Å, RuSi at 2.2 Å", "PdS ends, before relaxing and in one cell of its face, in PdS₂, Pd₂ at 1.2 Å, S₂ at 1.8 Å, Pd₂ at 2.3 Å (the cut goes through a plane of Pd₂S₄, and leaves it partly filled, with PdS₂)"], "other_endings": [], "bonding": "shortest distance across 2.19 Å (S–Si, the film's atom first); contacts within 1.17 times their covalent radii and 0.7 Å of both atoms' shortest: S–Si 4.8 per nm² at 2.19–2.43 Å, S–Ru 6.4 per nm² at 2.25–2.40 Å, Pd–Si 6.4 per nm² at 2.33–2.88 Å, Pd–Ru 9.6 per nm² at 2.73–3.11 Å", "structure": {"cell_A": [[0.0, 6.648, 0.0], [-9.402, 0.0, 0.0], [0.0, 0.0, 60.48]], "symbols": "Si Ru Si Ru Ru Ru Si Si Si Ru Si Ru Ru Ru Si Si Si Ru Si Ru Ru Ru Si Si Si Ru Si Ru Ru Ru Si Si Si Ru Si Ru Ru Ru Si Si Si Ru Si Ru Ru Ru Si Si Si Ru Si Ru Ru Ru Si Si Si Ru Si Ru Ru Ru Si Si Si Ru Si Ru Ru Ru Si Si Si Ru Si Ru Ru Ru Si Si Si Ru Si Ru Ru Ru Si Si Si Ru Si Ru Ru Ru Si Si Si Ru Si Ru Ru Ru Si Si Si Ru Si Ru Ru Ru Si Si Pd S S Pd Pd S S Pd Pd S S Pd Pd S S Pd Pd S S Pd Pd S S Pd Pd S S Pd Pd S S Pd Pd S S Pd Pd S S Pd Pd S S Pd Pd S S Pd Pd S S Pd Pd S S Pd Pd S S Pd Pd S S Pd Pd S S Pd Pd S S Pd Pd S S Pd Pd S S Pd", "substrate_atoms": 112, "positions_from_the_learned_potential_A": [[-1.86, 3.23, 7.61], [-4.18, 2.63, 8.14], [-2.81, 0.64, 8.28], [-0.48, 0.1, 8.88], [-2.8, 5.0, 9.01], [-1.78, 2.42, 9.82], [-0.39, 4.45, 9.55], [-4.26, 1.73, 10.35], [-1.91, 6.61, 10.8], [-4.16, 5.86, 11.39], [-2.75, 3.95, 11.39], [-0.56, 3.34, 12.21], [-2.9, 1.66, 12.28], [-1.79, 5.78, 13.05], [-0.41, 1.08, 13.05], [-4.29, 4.99, 13.64], [-1.94, 3.32, 14.13], [-4.14, 2.53, 14.72], [-2.76, 0.58, 14.72], [-0.56, 0.0, 15.51], [-2.92, 4.99, 15.58], [-1.79, 2.46, 16.38], [-0.41, 4.4, 16.38], [-4.29, 1.66, 16.96], [-1.94, 0.0, 17.46], [-4.14, 5.85, 18.04], [-2.76, 3.91, 18.04], [-0.56, 3.32, 18.84], [-2.92, 1.66, 18.9], [-1.79, 5.78, 19.7], [-0.41, 1.08, 19.7], [-4.29, 4.99, 20.29], [-1.94, 3.32, 20.78], [-4.14, 2.53, 21.36], [-2.76, 0.58, 21.36], [-0.56, 0.0, 22.16], [-2.92, 4.99, 22.23], [-1.79, 2.46, 23.03], [-0.41, 4.4, 23.03], [-4.29, 1.66, 23.61], [-1.94, 0.0, 24.1], [-4.14, 5.85, 24.69], [-2.76, 3.91, 24.69], [-0.55, 3.32, 25.48], [-2.91, 1.66, 25.56], [-1.78, 5.78, 26.3], [-0.4, 1.06, 26.35], [-4.3, 5.01, 26.9], [-1.93, 3.23, 27.4], [-4.19, 2.48, 28.0], [-2.73, 0.55, 28.05], [-0.5, 6.63, 28.73], [-2.87, 4.92, 28.75], [-1.84, 2.4, 29.66], [-0.61, 4.45, 29.71], [-4.12, 1.5, 30.18], [-6.56, 3.23, 7.61], [-8.88, 2.63, 8.14], [-7.51, 0.64, 8.28], [-5.18, 0.1, 8.88], [-7.5, 5.0, 9.01], [-6.48, 2.42, 9.82], [-5.09, 4.45, 9.55], [-8.96, 1.73, 10.35], [-6.61, 6.61, 10.8], [-8.86, 5.86, 11.39], [-7.45, 3.95, 11.39], [-5.26, 3.34, 12.21], [-7.6, 1.66, 12.28], [-6.49, 5.78, 13.05], [-5.11, 1.08, 13.05], [-8.99, 4.99, 13.64], [-6.64, 3.32, 14.13], [-8.84, 2.53, 14.72], [-7.46, 0.58, 14.72], [-5.27, 0.0, 15.51], [-7.62, 4.99, 15.58], [-6.49, 2.46, 16.38], [-5.11, 4.4, 16.38], [-8.99, 1.66, 16.96], [-6.64, 0.0, 17.46], [-8.84, 5.85, 18.04], [-7.46, 3.91, 18.04], [-5.27, 3.32, 18.84], [-7.62, 1.66, 18.9], [-6.49, 5.78, 19.7], [-5.11, 1.08, 19.7], [-8.99, 4.99, 20.29], [-6.64, 3.32, 20.78], [-8.84, 2.53, 21.36], [-7.46, 0.58, 21.36], [-5.27, 0.0, 22.16], [-7.62, 4.99, 22.23], [-6.49, 2.46, 23.03], [-5.11, 4.4, 23.03], [-8.99, 1.66, 23.61], [-6.64, 0.0, 24.1], [-8.84, 5.85, 24.69], [-7.46, 3.91, 24.69], [-5.27, 3.31, 25.48], [-7.61, 1.65, 25.55], [-6.52, 5.76, 26.35], [-5.13, 1.04, 26.3], [-8.97, 5.0, 26.98], [-6.63, 3.25, 27.43], [-8.83, 2.54, 28.01], [-7.53, 0.54, 28.03], [-5.33, 6.64, 28.82], [-7.54, 4.88, 28.99], [-6.55, 2.42, 29.78], [-5.0, 4.25, 29.45], [-9.12, 1.59, 30.28], [-4.67, 3.86, 51.93], [-6.0, 2.27, 52.87], [-6.0, 5.45, 52.87], [-7.51, 3.86, 51.85], [-5.16, 0.54, 51.53], [-8.85, 5.66, 51.31], [-8.85, 2.06, 51.31], [-1.6, 2.25, 50.6], [-1.6, 5.46, 50.6], [-3.92, 2.16, 50.26], [-3.92, 5.55, 50.27], [-7.73, 0.53, 49.9], [-5.35, 3.86, 49.36], [-6.94, 5.4, 48.53], [-6.94, 2.32, 48.54], [-8.69, 3.86, 48.51], [-4.06, 0.53, 48.53], [-1.07, 2.36, 48.4], [-1.07, 5.36, 48.39], [-2.64, 3.86, 47.47], [-0.33, 0.54, 47.19], [-4.03, 5.64, 46.77], [-4.03, 2.08, 46.77], [-6.35, 2.21, 46.26], [-6.35, 5.51, 46.26], [-8.67, 2.08, 45.75], [-8.68, 5.65, 45.75], [-2.97, 0.54, 45.33], [-0.66, 3.87, 45.06], [-2.2, 5.37, 44.06], [-2.2, 2.36, 44.06], [-4.0, 3.86, 44.02], [-8.7, 0.54, 44.02], [-5.8, 2.35, 43.99], [-5.8, 5.36, 43.98], [-7.34, 3.86, 43.0], [-5.03, 0.54, 42.72], [-8.73, 5.64, 42.29], [-8.73, 2.08, 42.29], [-1.65, 2.21, 41.79], [-1.65, 5.51, 41.78], [-3.97, 2.08, 41.27], [-3.98, 5.65, 41.27], [-7.67, 0.54, 40.85], [-5.36, 3.87, 40.58], [-6.9, 5.37, 39.58], [-6.9, 2.36, 39.59], [-8.7, 3.86, 39.55], [-4.0, 0.54, 39.54], [-1.09, 2.35, 39.51], [-1.1, 5.36, 39.51], [-2.64, 3.86, 38.52], [-0.33, 0.54, 38.24], [-4.03, 5.64, 37.82], [-4.03, 2.08, 37.82], [-6.35, 2.21, 37.31], [-6.35, 5.51, 37.31], [-8.67, 2.08, 36.8], [-8.68, 5.65, 36.8], [-2.97, 0.54, 36.37], [-0.66, 3.84, 36.16], [-2.19, 5.32, 35.25], [-2.2, 2.33, 35.09], [-3.99, 3.85, 35.08], [-8.71, 0.56, 35.06], [-5.8, 2.35, 35.02], [-5.74, 5.4, 35.02], [-7.31, 3.91, 34.08], [-4.94, 0.58, 33.72], [-8.65, 5.66, 33.35], [-8.82, 2.19, 33.39], [-1.71, 2.29, 32.68], [-1.52, 5.33, 33.06], [-4.04, 2.22, 32.25], [-3.67, 5.72, 32.43], [-7.63, 0.78, 31.94], [-5.3, 4.15, 31.78], [-6.39, 6.01, 30.72], [-8.09, 3.71, 30.92], [-2.27, 6.59, 30.81]], "relaxed_positions_A": [[-1.86, 3.23, 7.61], [-4.18, 2.63, 8.14], [-2.81, 0.64, 8.28], [-0.48, 0.1, 8.88], [-2.8, 5.0, 9.01], [-1.78, 2.42, 9.82], [-0.39, 4.45, 9.55], [-4.26, 1.73, 10.35], [-1.91, 6.61, 10.8], [-4.16, 5.86, 11.39], [-2.75, 3.95, 11.39], [-0.56, 3.34, 12.21], [-2.9, 1.66, 12.28], [-1.79, 5.78, 13.05], [-0.41, 1.08, 13.05], [-4.29, 4.99, 13.64], [-1.94, 3.32, 14.13], [-4.14, 2.53, 14.72], [-2.76, 0.58, 14.72], [-0.56, 0.0, 15.51], [-2.92, 4.99, 15.58], [-1.79, 2.46, 16.38], [-0.41, 4.4, 16.38], [-4.29, 1.66, 16.96], [-1.94, 0.0, 17.46], [-4.14, 5.85, 18.04], [-2.76, 3.91, 18.04], [-0.56, 3.32, 18.84], [-2.92, 1.66, 18.9], [-1.79, 5.78, 19.7], [-0.41, 1.08, 19.7], [-4.29, 4.99, 20.29], [-1.94, 3.32, 20.78], [-4.14, 2.53, 21.36], [-2.76, 0.58, 21.36], [-0.56, 0.0, 22.16], [-2.92, 4.99, 22.23], [-1.79, 2.46, 23.03], [-0.41, 4.4, 23.03], [-4.29, 1.66, 23.61], [-1.94, 0.0, 24.1], [-4.14, 5.85, 24.69], [-2.76, 3.91, 24.69], [-0.56, 3.32, 25.49], [-2.91, 1.66, 25.55], [-1.8, 5.79, 26.3], [-0.39, 1.05, 26.36], [-4.29, 5.01, 26.92], [-1.95, 3.25, 27.4], [-4.2, 2.46, 27.98], [-2.71, 0.55, 28.07], [-0.48, 6.61, 28.74], [-2.88, 4.92, 28.79], [-1.84, 2.4, 29.61], [-0.58, 4.42, 29.69], [-4.09, 1.52, 30.22], [-6.56, 3.23, 7.61], [-8.88, 2.63, 8.14], [-7.51, 0.64, 8.28], [-5.18, 0.1, 8.88], [-7.5, 5.0, 9.01], [-6.48, 2.42, 9.82], [-5.09, 4.45, 9.55], [-8.96, 1.73, 10.35], [-6.61, 6.61, 10.8], [-8.86, 5.86, 11.39], [-7.45, 3.95, 11.39], [-5.26, 3.34, 12.21], [-7.6, 1.66, 12.28], [-6.49, 5.78, 13.05], [-5.11, 1.08, 13.05], [-8.99, 4.99, 13.64], [-6.64, 3.32, 14.13], [-8.84, 2.53, 14.72], [-7.46, 0.58, 14.72], [-5.27, 0.0, 15.51], [-7.62, 4.99, 15.58], [-6.49, 2.46, 16.38], [-5.11, 4.4, 16.38], [-8.99, 1.66, 16.96], [-6.64, 0.0, 17.46], [-8.84, 5.85, 18.04], [-7.46, 3.91, 18.04], [-5.27, 3.32, 18.84], [-7.62, 1.66, 18.9], [-6.49, 5.78, 19.7], [-5.11, 1.08, 19.7], [-8.99, 4.99, 20.29], [-6.64, 3.32, 20.78], [-8.84, 2.53, 21.36], [-7.46, 0.58, 21.36], [-5.27, 0.0, 22.16], [-7.62, 4.99, 22.23], [-6.49, 2.46, 23.03], [-5.11, 4.4, 23.03], [-8.99, 1.66, 23.61], [-6.64, 0.0, 24.1], [-8.84, 5.85, 24.69], [-7.46, 3.91, 24.69], [-5.27, 3.33, 25.48], [-7.6, 1.66, 25.55], [-6.5, 5.77, 26.35], [-5.12, 1.05, 26.3], [-8.99, 5.0, 26.96], [-6.61, 3.25, 27.44], [-8.82, 2.54, 28.0], [-7.52, 0.54, 28.03], [-5.32, 6.64, 28.85], [-7.54, 4.89, 28.93], [-6.53, 2.44, 29.76], [-4.96, 4.24, 29.53], [-9.15, 1.61, 30.3], [-4.71, 3.87, 51.99], [-6.04, 2.28, 52.92], [-6.04, 5.46, 52.92], [-7.54, 3.88, 51.9], [-5.2, 0.55, 51.59], [-8.88, 5.68, 51.36], [-8.88, 2.08, 51.36], [-1.64, 2.27, 50.66], [-1.64, 5.47, 50.66], [-3.96, 2.18, 50.32], [-3.96, 5.57, 50.32], [-7.76, 0.55, 49.95], [-5.39, 3.88, 49.42], [-6.97, 5.42, 48.59], [-6.97, 2.34, 48.59], [-8.73, 3.88, 48.56], [-4.09, 0.55, 48.58], [-1.1, 2.38, 48.45], [-1.1, 5.38, 48.45], [-2.68, 3.88, 47.52], [-0.37, 0.56, 47.25], [-4.06, 5.66, 46.82], [-4.06, 2.09, 46.82], [-6.38, 2.23, 46.32], [-6.39, 5.53, 46.31], [-8.71, 2.1, 45.8], [-8.71, 5.67, 45.8], [-3.0, 0.56, 45.38], [-0.7, 3.88, 45.11], [-2.24, 5.39, 44.11], [-2.24, 2.38, 44.12], [-4.03, 3.88, 44.08], [-8.74, 0.55, 44.07], [-5.83, 2.37, 44.04], [-5.83, 5.38, 44.04], [-7.38, 3.88, 43.05], [-5.07, 0.56, 42.77], [-8.76, 5.66, 42.34], [-8.76, 2.09, 42.35], [-1.68, 2.23, 41.84], [-1.69, 5.53, 41.84], [-4.01, 2.1, 41.33], [-4.01, 5.67, 41.33], [-7.7, 0.56, 40.9], [-5.4, 3.88, 40.63], [-6.94, 5.39, 39.64], [-6.94, 2.38, 39.64], [-8.74, 3.88, 39.6], [-4.04, 0.55, 39.6], [-1.13, 2.37, 39.56], [-1.13, 5.38, 39.56], [-2.68, 3.88, 38.57], [-0.37, 0.56, 38.3], [-4.06, 5.66, 37.87], [-4.06, 2.09, 37.87], [-6.38, 2.23, 37.36], [-6.39, 5.53, 37.36], [-8.71, 2.1, 36.85], [-8.71, 5.67, 36.85], [-3.0, 0.56, 36.43], [-0.69, 3.85, 36.2], [-2.23, 5.33, 35.31], [-2.23, 2.33, 35.13], [-4.02, 3.86, 35.14], [-8.74, 0.58, 35.1], [-5.84, 2.36, 35.07], [-5.77, 5.42, 35.07], [-7.34, 3.94, 34.11], [-4.96, 0.6, 33.75], [-8.69, 5.68, 33.37], [-8.86, 2.22, 33.43], [-1.76, 2.3, 32.72], [-1.58, 5.4, 33.14], [-4.07, 2.23, 32.3], [-3.71, 5.73, 32.45], [-7.64, 0.84, 31.96], [-5.38, 4.11, 31.82], [-6.42, 6.04, 30.72], [-8.09, 3.71, 30.94], [-2.26, 6.61, 30.84]], "largest_force_eV_per_A": 0.017}, "notes_on_the_results": {"warnings": ["Alone, the slab of RuSi has states deep in its gap, as a face that isn't fully reconstructed does. Its bare levels, the dipole and the work may therefore be far from a real surface's, and so may the line-up where the crystals hardly bond.", "PdS's bare levels, and so the dipole, are those of its partly filled plane, and may be far from a real surface's. So may the line-up, where the crystals hardly bond.", "In r²SCAN's narrower gaps the two crystals' bands overlap, so charge that passes between them may make the offsets too small.", "The joined cell has rearranged, moving an atom of Pd in PdS by 1.9 Å, and another search could end elsewhere.", "The crystals have begun to react or mix, and the values include that. These atoms have lost at least half of their shortest bonds to their own crystal, and are bonded to the other: 1 S of PdS (from Pd to Ru) and 1 Pd of PdS (from S to Si)."]}, "run_times": ["structure search with the learned potential PET-MAD and D3 (192 atoms): 506 s on 16 vCPUs (AMD EPYC).", "r²SCAN+rVV10 potentials and edges of a bulk crystal in our DFT code, 2 runs (8 to 16 atoms): 6 to 8 s each on 16 vCPUs (AMD EPYC, Intel Xeon).", "HSE06 band edges of a bulk crystal in our DFT code, 2 runs (8 to 16 atoms): 9 to 10 s each on 16 vCPUs (AMD EPYC).", "r²SCAN+rVV10 relaxation of a slab in our DFT code, 3 runs (80 to 192 atoms): 196 to 1,931 s each on 16 vCPUs (AMD EPYC, Intel Xeon).", "r²SCAN+rVV10 single point of a slab in our DFT code, 3 runs (80 to 192 atoms): 36 to 507 s each on 16 vCPUs (AMD EPYC, Intel Xeon)."]}